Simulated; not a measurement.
{"reaction": "PtCl2(CO)2 + CH3CH2I → Pt(C2H5)Cl2I(CO)2", "what": "Oxidative addition in the gas: the metal inserts into the C–I bond of CH3CH2I.", "about": "One reaction of two uncharged molecules in the gas. The first is a precursor for atomic layer or chemical vapour deposition, a fragment of one or the product of its earlier exchanges, and the other a co-reactant, etchant, by-product or radical that it may meet. Such reactions run where doses overlap, and are only analogues of those on a surface. The reaction was listed by rule, so the same pair may react faster in another way, and its molecules may never have been made. Each is taken as a monomer, though some, such as BH3 and many of Al's, dimerise. Formulas show which atoms are joined, and no multiple bonds.", "method": {"program": "PySCF 2.15.1, in Gaussian basis sets with density fitting. Elements beyond Kr have scalar-relativistic core potentials, and lighter ones no relativity.", "search": "The learned potential OrbMol-v2 searched each molecule's shapes, conformers and spins. It sought the path from random guesses with the bonds half made, and by drawing the free molecules together, and followed each saddle down on both sides. Isomers of one complex are taken to interconvert freely.", "structures": "The lowest few forms of each molecule and the lowest path's saddles were relaxed in ωB97X-D3(BJ), in def2-TZVP with def2-SVP on C and H. So were that path's intermediates, and the reactants' complex and the deepest one where the potential binds them by over 34 kJ/mol, in one whole spin. That functional also gave the harmonic vibrations (by finite differences), the dipoles, the Mayer bond orders and the Hirshfeld charges, whose free atoms are spherical, spin-restricted Hartree–Fock ones.", "energies": "Single points on those structures in def2-TZVPD, with no counterpoise correction. ωB97M-V is the main method, and each molecule has the spin that is lowest in it. Open shells are unrestricted, and so is a singlet saddle, pair's complex or molecule with a partly filled d shell, where ωB97X-D3(BJ) finds that lower. Those states were tested for stability only in that functional, from which the others start. The d⁰ molecules of Cr, Ru and Os were tested too, unless a doubt says otherwise, but are taken as open shells only where all four functionals prefer that by 8 kJ/mol or more, since exact exchange favours it. Other singlet molecules are restricted and untested. r²SCAN has no exact exchange, and usually puts barriers too low. Spin–orbit coupling is left out, but for the levels of free O, OH and halogen atoms, which are from separate first-order PBE0 runs in our DFT code.", "thermal_terms": "Ideal gases at 1 bar, of rigid rotors with unscaled harmonic vibrations, each in one conformer. The entropy of modes under about 100 cm⁻¹ is damped by Grimme's formula. All the methods share these terms."}, "known_errors": ["Against measurements on small molecules, ωB97M-V missed three of our five marks. Its reaction enthalpies are off by 7 kJ/mol on average (8%) in 27 cases with no transition metal, which passed, and by 20 (24%) in 14 with one, which missed. Its 16 rates of abstraction are off threefold on average, which passed. Its 12 other rates are off twentyfold, and their changes between like cases by 106%, which missed. The worst are its only two of transition metals: Ti(NMe2)4 with NH3 is ten million times too slow, for no known reason, and Fe(CO)4 with H2, which changes spin, 20,000 times too fast. Its 20 activation energies are off by 7 kJ/mol (42%), which missed. In that order CCSD(T), which lacks that Ti case, is off by 6%, 16%, elevenfold, eightfold and 21%. Four more cases have no calculated rate. Nearly all the rates are of silanes and germanes, and none is of Mo, W, Ru, Rh or Ir, nor of an exchange between centres, a silylation, an addition to an oxo or a transfer of O.", "In 47 random cases with a rate, most of them small, a separate search from other random starts gave one over ten times higher in 1 (2%), by 300,000 times, and over ten times lower in 2.", "DFT refines only the potential's lowest saddle for a stage, unless that fails. "], "molecules": {"PtCl2(CO)2": {"spin": "singlet", "charges_e": ["Pt +0.33"], "dipole_D": 5.68, "symmetry_number": 2}, "CH3CH2I": {"spin": "singlet", "reacting_bonds": ["C–I 2.13 Å, order 1.03"], "charges_e": ["C -0.08"], "dipole_D": 1.91, "symmetry_number": 1}, "Pt(C2H5)Cl2I(CO)2": {"spin": "singlet", "reacting_bonds": ["Pt–C 2.08 Å, order 0.82", "Pt–I 2.61 Å, order 0.79"], "charges_e": ["Pt +0.45"], "dipole_D": 3.9, "symmetry_number": 1}}, "the_parted_bond_in_the_product": "C–I 3.34 Å, order 0.03", "reaction_enthalpy_at_298_K_kJ_mol": {"ωB97M-V": 51.8, "PW6B95-D3(BJ)": 56.3, "PBE0-D3(BJ)": 55.7, "r²SCAN-D4": 51.2, "range": "5.1 kJ/mol, 9% of their mean size", "signs": "agree"}, "of_which_zero_point_kJ_mol": 2.4, "reaction_entropy_at_298_K_J_mol_K": -168.7, "ωB97M-V_reaction_free_energy_at_1_bar_kJ_mol": {"100 °C": 115.5, "200 °C": 133.3, "300 °C": 150.9, "400 °C": 168.4}, "paths": [{"whole_spin": "singlet", "tries": 128, "path": "The lowest found, which DFT didn't confirm whole, so it has no rate. A lower one may exist.", "stages": [{"no_saddle_in_DFT": "The potential has one between the reactants' complex and the product. DFT converged one from it, but its descents didn't reach those minima.", "electronic_energy_of_the_potentials_saddle_over_the_free_reactants_kJ_mol": {"ωB97M-V": 201.4, "PW6B95-D3(BJ)": 197.1, "PBE0-D3(BJ)": 206.1, "r²SCAN-D4": 202.9, "range": "9.0 kJ/mol, 4% of their mean size", "signs": "agree"}}], "lowest_complexes_found": [{"what": "the reactants' complex", "enthalpy_over_the_free_reactants_at_298_K_kJ_mol": {"ωB97M-V": -26.7, "PW6B95-D3(BJ)": -26.6, "PBE0-D3(BJ)": -27.0, "r²SCAN-D4": -23.4, "range": "3.6 kJ/mol, 14% of their mean size", "signs": "agree"}, "entropy_at_298_K_J_mol_K": -151.0, "parting": ["C–I 2.14 Å, order 1.01"], "forming": ["Pt–C 3.82 Å, order 0.00", "Pt–I 3.51 Å, order 0.12"], "charge_on_the_first_reactants_atoms_e": 0.0}]}], "doubts": ["Only side-on paths were sought, and none by attack on the carbon's back or by radicals."], "run_times": ["search over shapes, conformers and spins, with the learned potential OrbMol-v2, 3 runs (7 to 15 atoms): 19 to 70 s each on 4 vCPUs (AMD EPYC, Intel Xeon).", "ωB97X-D3(BJ) relaxations and vibrations, and single points in four functionals, in PySCF, 2 runs (7 to 15 atoms): 2,332 to 2,519 s each on 16 vCPUs (AMD EPYC).", "ωB97X-D3(BJ) relaxations and vibrations, and single points in four functionals, in PySCF (8 atoms): 100 s on 4 vCPUs (AMD EPYC).", "search for a reaction's path, with the learned potential OrbMol-v2, 2 runs (15 atoms): 370 to 381 s each on 16 vCPUs (AMD EPYC).", "ωB97X-D3(BJ) saddle search and vibrations, and single points in four functionals, in PySCF (15 atoms): 10,700 s on 16 vCPUs (AMD EPYC).", "ωB97X-D3(BJ) relaxation of a complex, its vibrations, and single points in four functionals, in PySCF (15 atoms): 1,750 s on 16 vCPUs (AMD EPYC)."]}